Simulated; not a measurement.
{"material": "P-4m2 InGaP₂(001) [zincblende (100)] on Fm-3m MgS(100)", "family": "junctions of semiconductors and insulators", "design": {"substrate": "MgS", "film": "InGaP2", "fit": 1}, "method": "One abrupt interface between two stoichiometric slabs in vacuum, at 0 K, with the film strained to the substrate. Indices are on the axes of each space group's standard setting. Each crystal was relaxed beforehand in r²SCAN+rVV10 in VASP. The learned potential PET-MAD ranked its faces and endings, and with D3 chose the arrangement, and but for magnetic metals and some other magnets set the film's thinning and inner displacements and each slab's far face, which DFT holds as they are. r²SCAN+rVV10 in our DFT code (PAW, 480 eV, dipole correction) relaxed up to 6 Å on each side of the interface, and the same atoms of each slab alone, for up to three pairs of endings. The values are those of the pair with the highest work of separation less the cost of its two cuts, which is the potential's less what the bare slabs gain in DFT. Band edges are those of the unstrained bulk crystals in HSE06, plus any spin–orbit shift from r²SCAN in VASP, lined up by the atoms' potentials in each slab's middle, and followed to the interface along any field there.", "check_against_measurements": {"summary": "The valence offsets were compared with published measurements on 103 pairs, whatever face was measured, and the conduction offsets on 40, many of them derived from measured gaps. They were 0.91 and 0.93 eV off (root mean square). Half of the valence offsets were within 0.38 eV, but 19 missed by over 1 eV, and the worst by 3.9 eV. Sorted afterwards, those with a face that is said to be made neutral by a partly filled plane, or with a warning of a field, did no better than predicting no change, and those with a gap of over 6 eV were about 1.2 eV off. The work and the dipole are unchecked. About a fifth of the library was added after this comparison: most of its magnets, ordered alloys and semimetals, every crystal of over 24 atoms, and those with Pr, Nd or a noble gas.", "properties": {"valence offset": {"bar": "missed, with a mean error in a change of 0.92 eV, against a bar of 0.35 and 1.76 for predicting no change", "least_change_taken_as_resolved": "0.95 eV"}, "conduction offset": {"bar": "missed, with a mean error in a change of 0.70 eV, against a bar of 0.35 and 1.42 for predicting no change", "least_change_taken_as_resolved": "0.95 eV"}}}, "warnings": ["Under this face, InGaP₂'s ordered cell has planes with unlike shares of In and Ga, where a random alloy's are alike. So its bare levels and the values belong to this ordering and ending, and needn't be the alloy's.", "InGaP₂ is a small ordered cell, which stands for a crystal whose mixed atoms are usually disordered. Its gap and band edges may differ from a random one's by a few tenths of an eV.", "Nothing tests how far the two crystals would react in time, or whether this interface could be grown. Other faces, endings or oxygen contents can give very different values."], "caution": "Some of these results are doubtful; see the notes after them.", "substrate": {"formula": "MgS", "space_group": "Fm-3m", "lattice_lengths_A": [5.18, 5.18, 5.18], "face": "(100)", "cells_in_the_ending": 1, "outer_planes_before_relaxing": "MgS, MgS at 2.6 Å", "on_the_relaxed_bare_face": "each element's outermost atom lies at a depth of 0.0 Å for S and 0.2 Å for Mg", "hse06_gap_eV": 3.83, "r2scan_rvv10_gap_without_spin_orbit_coupling_eV": 3.46, "spin_orbit_coupling_included": false, "bare_ionisation_energy_eV": 5.99, "bare_electron_affinity_eV": 2.16}, "film": {"formula": "InGaP2", "space_group": "P-4m2", "lattice_lengths_A": [3.985, 3.985, 5.709], "face": "(001)", "cells_in_the_ending": 2, "outer_planes_before_relaxing": "Ga, P₂ at 1.3 Å, In₂ at 2.9 Å", "on_the_relaxed_bare_face": "each element's outermost atom lies at a depth of 0.0 Å for Ga, 0.1 Å for P and 1.7 Å for In", "note": "The lattice lengths are the unstrained crystal's, and the bare levels the strained film's.", "hse06_gap_eV": 1.78, "r2scan_rvv10_gap_without_spin_orbit_coupling_eV": 1.39, "spin_orbit_coupling_included": true, "bare_ionisation_energy_eV": 5.46, "bare_electron_affinity_eV": 3.68}, "fit": "4 cells of InGaP₂(001) on 5 of MgS(100), with [010] along [01-3], in 67.1 Å² and 134 atoms; the film is strained by +2.8% and +2.8% in the plane and −2.9% along its normal", "values": {"valence_offset_eV": 1.73, "conduction_offset_eV": -0.32, "work_of_separation_J_per_m2": 0.42, "shortest_distance_across_A": 2.45, "interface_dipole_eV": 1.2, "alignment": "straddling (type I), with the lower conduction edge in InGaP₂ and the higher valence edge in InGaP₂"}, "standard_errors": {}, "definitions": {"valence_offset_eV": "The film's valence edge less the substrate's.", "conduction_offset_eV": "The film's conduction edge less the substrate's.", "work_of_separation_J_per_m2": "The energy to part the interface into two relaxed slabs, with the film still strained.", "shortest_distance_across_A": "The shortest distance between an atom of the substrate and one of the film.", "interface_dipole_eV": "How far joining raises the film's levels against the substrate's, from where a common vacuum level puts them."}, "search": ["the learned potential PET-MAD, with D3's dispersion, relaxed 32 placings of 2 pairs of endings, and has a work of separation of 0.44 J/m² for this one", "MgS ends, before relaxing and in one cell of its face, in MgS, MgS at 2.6 Å", "InGaP₂(001) is made neutral by a partly filled outer plane, and ends, before relaxing and in 2 cells of its face, in Ga, P₂ at 1.3 Å, In₂ at 2.9 Å", "InGaP₂'s indices are on its ordered cell's axes, and its (001) is the (100) face of its parent zincblende"], "other_endings": ["in the same DFT with InGaP₂ ending in In, P₂ at 1.5 Å, Ga₂ at 2.9 Å, which ranks 0.07 J/m² behind: valence offset +1.55 eV, conduction offset −0.50 eV, dipole +0.61 eV and work of separation 0.46 J/m², with a bare ionisation energy of 5.05 eV for InGaP₂ and In–S nearest across (its joined cell's furthest atom, of In, moved 0.89 Å)"], "bonding": "shortest distance across 2.45 Å (Ga–S, the film's atom first); contacts within 1.17 times their covalent radii and 0.7 Å of both atoms' shortest: Ga–S 3.0 per nm² at 2.45 Å, P–Mg 3.0 per nm² at 2.77–2.78 Å", "structure": {"cell_A": [[3.663, 7.326, 0.0], [-7.326, 3.663, 0.0], [0.0, 0.0, 51.84]], "symbols": "Mg S Mg S Mg S Mg S Mg S Mg S Mg S Mg S Mg S Mg S Mg S Mg S Mg S Mg S Mg S Mg S Mg S Mg S Mg S Mg S Mg S Mg S Mg S Mg S Mg S Mg S Mg S Mg S Mg S Mg S Mg S Mg S Mg S Mg S Mg S Ga P P In In P P Ga Ga P P In In P P Ga Ga P P In In P P Ga Ga P P In In P P Ga Ga P P In In P P Ga Ga P P In In P P Ga Ga P P In In P P Ga Ga P P In In P P Ga", "substrate_atoms": 70, "positions_from_the_learned_potential_A": [[-0.0, 7.32, 6.8], [-1.83, 5.49, 6.62], [-1.83, 5.49, 9.23], [-3.66, 7.32, 9.31], [-3.66, 3.66, 11.88], [-1.83, 5.49, 11.88], [-1.83, 5.49, 14.47], [-0.0, 3.66, 14.47], [-3.66, 3.66, 17.06], [-1.83, 5.49, 17.06], [-1.83, 5.5, 19.69], [-3.69, 3.7, 19.59], [-3.62, 3.59, 22.03], [-1.83, 5.5, 22.25], [-3.67, 3.66, 6.8], [-1.83, 9.15, 6.62], [-1.83, 9.16, 9.23], [-3.66, 10.99, 9.31], [-3.66, 7.33, 11.88], [-1.83, 9.16, 11.88], [-1.83, 9.16, 14.47], [-0.0, 7.33, 14.47], [-3.66, 7.33, 17.06], [-1.83, 9.16, 17.06], [-1.87, 9.13, 19.64], [-3.71, 7.32, 19.76], [-3.52, 7.33, 22.61], [-1.82, 9.16, 22.15], [-3.67, 7.32, 6.8], [-5.5, 5.49, 6.62], [-5.49, 5.49, 9.23], [-0.0, 3.66, 9.31], [0.0, 0.0, 11.88], [-5.49, 5.49, 11.88], [-5.49, 5.49, 14.47], [-3.66, 3.66, 14.47], [0.0, 0.0, 17.06], [-5.49, 5.49, 17.06], [-5.5, 5.53, 19.59], [-7.32, 3.67, 19.66], [0.0, 0.01, 22.17], [-5.5, 5.41, 22.6], [3.66, 7.32, 6.8], [1.83, 5.49, 6.62], [1.83, 5.49, 9.23], [-0.0, 7.32, 9.31], [-0.0, 3.66, 11.88], [1.83, 5.49, 11.88], [1.83, 5.49, 14.47], [-3.66, 7.33, 14.47], [-0.0, 3.66, 17.06], [1.83, 5.49, 17.06], [1.84, 5.46, 19.59], [0.05, 3.67, 19.76], [-0.13, 3.67, 22.61], [1.85, 5.59, 22.58], [-0.0, 3.66, 6.8], [-1.83, 1.83, 6.62], [-1.83, 1.83, 9.23], [-3.66, 3.66, 9.31], [-0.0, 7.33, 11.88], [-1.83, 1.83, 11.88], [-1.83, 1.83, 14.47], [-0.0, 0.0, 14.47], [-0.0, 7.33, 17.06], [-1.83, 1.83, 17.06], [-1.8, 1.87, 19.64], [0.03, 7.29, 19.59], [-0.05, 7.41, 22.03], [-1.85, 1.84, 22.16], [-2.69, 8.24, 45.22], [-6.22, 5.43, 45.15], [2.68, 5.56, 45.15], [-1.78, 5.5, 43.56], [-5.44, 7.33, 43.56], [-3.61, 6.41, 42.05], [0.05, 4.59, 42.05], [-2.69, 8.24, 40.78], [0.97, 6.41, 40.78], [-6.36, 5.49, 39.51], [-4.53, 9.16, 39.51], [-1.78, 5.5, 38.01], [-5.45, 7.33, 38.01], [-3.61, 6.41, 36.51], [0.05, 4.58, 36.51], [-2.69, 8.24, 35.24], [0.97, 6.41, 35.24], [-6.36, 5.49, 33.97], [-4.53, 9.16, 33.97], [-1.78, 5.5, 32.47], [-5.45, 7.33, 32.47], [-3.61, 6.41, 30.96], [0.05, 4.58, 30.96], [-2.69, 8.24, 29.69], [0.97, 6.41, 29.69], [-6.36, 5.5, 28.46], [-4.53, 9.14, 28.46], [-1.79, 5.5, 26.85], [-5.46, 7.33, 26.94], [-3.56, 6.64, 25.33], [-0.04, 4.36, 25.34], [1.2, 6.18, 24.83], [-0.86, 2.74, 45.22], [-0.73, 7.26, 45.15], [-2.82, 3.73, 45.15], [-7.27, 3.67, 43.56], [-3.61, 1.83, 43.56], [-1.78, 0.91, 42.05], [-5.44, 2.76, 42.05], [-0.86, 2.75, 40.78], [-4.53, 4.58, 40.78], [-0.86, 7.33, 39.51], [-2.7, 3.66, 39.51], [-7.28, 3.66, 38.01], [-3.61, 1.83, 38.01], [-1.78, 0.92, 36.51], [-5.45, 2.75, 36.51], [-0.86, 2.75, 35.24], [-4.53, 4.58, 35.24], [-0.86, 7.33, 33.97], [-2.7, 3.66, 33.97], [-7.28, 3.66, 32.47], [-3.61, 1.83, 32.47], [-1.78, 0.92, 30.96], [-5.45, 2.75, 30.96], [-0.86, 2.75, 29.69], [-4.53, 4.58, 29.69], [-0.87, 7.32, 28.41], [-2.69, 3.67, 28.41], [-7.27, 3.66, 26.98], [-3.6, 1.83, 26.88], [-1.71, 0.91, 25.39], [-1.83, 10.06, 25.4], [-4.79, 4.8, 24.82]], "relaxed_positions_A": [[-0.0, 7.32, 6.8], [-1.83, 5.49, 6.62], [-1.83, 5.49, 9.23], [-3.66, 7.32, 9.31], [-3.66, 3.66, 11.88], [-1.83, 5.49, 11.88], [-1.83, 5.49, 14.47], [0.0, 3.66, 14.47], [-3.66, 3.66, 17.06], [-1.83, 5.49, 17.06], [-1.83, 5.49, 19.7], [-3.7, 3.7, 19.6], [-3.62, 3.59, 22.05], [-1.83, 5.49, 22.26], [-3.67, 3.66, 6.8], [-1.83, 9.15, 6.62], [-1.83, 9.16, 9.23], [-3.66, 10.99, 9.31], [-3.66, 7.33, 11.88], [-1.83, 9.16, 11.88], [-1.83, 9.16, 14.47], [0.0, 7.33, 14.47], [-3.66, 7.33, 17.06], [-1.83, 9.16, 17.06], [-1.87, 9.12, 19.65], [-3.71, 7.32, 19.74], [-3.53, 7.32, 22.66], [-1.82, 9.15, 22.15], [-3.67, 7.32, 6.8], [-5.5, 5.49, 6.62], [-5.49, 5.49, 9.23], [-0.0, 3.66, 9.31], [0.0, 0.0, 11.88], [-5.49, 5.49, 11.88], [-5.49, 5.49, 14.47], [-3.66, 3.66, 14.47], [0.0, 0.0, 17.06], [-5.49, 5.49, 17.06], [-5.5, 5.53, 19.61], [-7.32, 3.67, 19.66], [0.0, 0.0, 22.2], [-5.51, 5.42, 22.59], [3.66, 7.32, 6.8], [1.83, 5.49, 6.62], [1.83, 5.49, 9.23], [-0.0, 7.32, 9.31], [0.0, 3.66, 11.88], [1.83, 5.49, 11.88], [1.83, 5.49, 14.47], [-3.66, 7.33, 14.47], [0.0, 3.66, 17.06], [1.83, 5.49, 17.06], [1.84, 5.46, 19.61], [0.05, 3.67, 19.74], [-0.13, 3.67, 22.67], [1.85, 5.58, 22.57], [-0.0, 3.66, 6.8], [-1.83, 1.83, 6.62], [-1.83, 1.83, 9.23], [-3.66, 3.66, 9.31], [0.0, 7.33, 11.88], [-1.83, 1.83, 11.88], [-1.83, 1.83, 14.47], [0.0, 0.0, 14.47], [0.0, 7.33, 17.06], [-1.83, 1.83, 17.06], [-1.79, 1.87, 19.65], [0.04, 7.3, 19.6], [-0.04, 7.4, 22.05], [-1.85, 1.84, 22.16], [-2.7, 8.24, 45.24], [-6.23, 5.43, 45.18], [2.67, 5.56, 45.18], [-1.79, 5.5, 43.58], [-5.45, 7.33, 43.58], [-3.63, 6.4, 42.07], [0.04, 4.59, 42.07], [-2.71, 8.24, 40.81], [0.96, 6.41, 40.81], [-6.37, 5.49, 39.54], [-4.54, 9.16, 39.54], [-1.79, 5.49, 38.04], [-5.46, 7.33, 38.04], [-3.63, 6.41, 36.53], [0.04, 4.58, 36.53], [-2.71, 8.24, 35.26], [0.96, 6.41, 35.26], [-6.37, 5.49, 33.99], [-4.54, 9.16, 33.99], [-1.79, 5.49, 32.49], [-5.46, 7.33, 32.49], [-3.63, 6.41, 30.99], [0.04, 4.58, 30.99], [-2.71, 8.24, 29.72], [0.96, 6.41, 29.72], [-6.37, 5.5, 28.47], [-4.54, 9.14, 28.47], [-1.8, 5.5, 26.88], [-5.46, 7.33, 26.96], [-3.56, 6.64, 25.35], [-0.04, 4.36, 25.35], [1.2, 6.19, 24.85], [-0.87, 2.74, 45.24], [-0.74, 7.26, 45.18], [-2.83, 3.72, 45.18], [-7.29, 3.66, 43.58], [-3.62, 1.83, 43.58], [-1.79, 0.91, 42.07], [-5.45, 2.76, 42.07], [-0.87, 2.75, 40.81], [-4.54, 4.58, 40.81], [-0.88, 7.32, 39.54], [-2.71, 3.66, 39.54], [-7.29, 3.66, 38.04], [-3.63, 1.83, 38.04], [-1.79, 0.92, 36.53], [-5.46, 2.75, 36.53], [-0.87, 2.75, 35.26], [-4.54, 4.58, 35.26], [-0.88, 7.32, 33.99], [-2.71, 3.66, 33.99], [-7.29, 3.66, 32.49], [-3.63, 1.83, 32.49], [-1.79, 0.92, 30.99], [-5.46, 2.75, 30.99], [-0.87, 2.75, 29.72], [-4.54, 4.58, 29.72], [-0.87, 7.32, 28.42], [-2.7, 3.67, 28.42], [-7.28, 3.66, 26.99], [-3.62, 1.83, 26.89], [-1.72, 0.93, 25.38], [-1.85, 10.05, 25.38], [-4.8, 4.8, 24.85]], "largest_force_eV_per_A": 0.078}, "notes_on_the_results": {"known_limit": "Our DFT code often warns that a k-mesh, which is shifted off Γ, lacks the crystal's symmetry. For 107 bulk crystals with that warning, the HSE06 gaps were within 0.1 eV of VASP's. Its effect on the slabs is untested. ", "warnings": ["InGaP₂'s bare levels, and so the dipole, are those of its partly filled plane, and may be far from a real surface's. So may the line-up, where the crystals hardly bond."]}, "run_times": ["structure search with the learned potential PET-MAD and D3 (134 atoms): 340 s on 16 vCPUs (AMD EPYC).", "r²SCAN+rVV10 potentials and edges of a bulk crystal in our DFT code, 2 runs (2 to 4 atoms): 3 to 5 s each on 16 vCPUs (AMD EPYC).", "HSE06 band edges of a bulk crystal in our DFT code, 2 runs (2 to 4 atoms): 4 to 8 s each on 16 vCPUs (AMD EPYC).", "r²SCAN+rVV10 relaxation of a slab in our DFT code, 5 runs (64 to 134 atoms): 21 to 140 s each on 16 vCPUs (AMD EPYC).", "r²SCAN+rVV10 single point of a slab in our DFT code, 5 runs (64 to 134 atoms): 38 to 228 s each on 16 vCPUs (AMD EPYC, Intel Xeon)."]}